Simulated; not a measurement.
{"material": "I-4 Cu₂ZnSnS₄(100) on Cm AlGa₃N₄(010) [wurtzite (11-20)]", "family": "junctions of semiconductors and insulators", "design": {"substrate": "AlGa3N4", "film": "Cu2ZnSnS4", "fit": 1}, "method": "One abrupt interface between two stoichiometric slabs in vacuum, at 0 K, with the film strained to the substrate. Indices are on the axes of each space group's standard setting. Each crystal was relaxed beforehand in r²SCAN+rVV10 in VASP. The learned potential PET-MAD ranked its faces and endings, and with D3 chose the arrangement, and but for magnetic metals and some other magnets set the film's thinning and inner displacements and each slab's far face, which DFT holds as they are. r²SCAN+rVV10 in our DFT code (PAW, 480 eV, dipole correction) relaxed up to 6 Å on each side of the interface, and the same atoms of each slab alone, for up to three pairs of endings. The values are those of the pair with the highest work of separation less the cost of its two cuts, which is the potential's less what the bare slabs gain in DFT. Band edges are those of the unstrained bulk crystals in HSE06, plus any spin–orbit shift from r²SCAN in VASP, lined up by the atoms' potentials in each slab's middle, and followed to the interface along any field there.", "check_against_measurements": {"summary": "The valence offsets were compared with published measurements on 103 pairs, whatever face was measured, and the conduction offsets on 40, many of them derived from measured gaps. They were 0.91 and 0.93 eV off (root mean square). Half of the valence offsets were within 0.38 eV, but 19 missed by over 1 eV, and the worst by 3.9 eV. Sorted afterwards, those with a face that is said to be made neutral by a partly filled plane, or with a warning of a field, did no better than predicting no change, and those with a gap of over 6 eV were about 1.2 eV off. The work and the dipole are unchecked. About a fifth of the library was added after this comparison: most of its magnets, ordered alloys and semimetals, every crystal of over 24 atoms, and those with Pr, Nd or a noble gas.", "properties": {"valence offset": {"bar": "missed, with a mean error in a change of 0.92 eV, against a bar of 0.35 and 1.76 for predicting no change", "least_change_taken_as_resolved": "0.95 eV"}, "conduction offset": {"bar": "missed, with a mean error in a change of 0.70 eV, against a bar of 0.35 and 1.42 for predicting no change", "least_change_taken_as_resolved": "0.95 eV"}}}, "warnings": ["AlGa₃N₄ is a small ordered cell, which stands for a crystal whose mixed atoms are usually disordered. Its gap and band edges may differ from a random one's by a few tenths of an eV.", "Nothing tests how far the two crystals would react in time, or whether this interface could be grown. Other faces, endings or oxygen contents can give very different values."], "caution": "Some of these results are doubtful; see the notes after them.", "substrate": {"formula": "AlGa3N4", "space_group": "Cm", "lattice_lengths_A": [11.642, 3.161, 5.475], "face": "(010)", "cells_in_the_ending": 1, "outer_planes_before_relaxing": "AlGa₃N₄, AlGa₃N₄ at 1.6 Å", "on_the_relaxed_bare_face": "each element's outermost atom lies at a depth of 0.0 Å for N, 0.2 Å for Ga and 0.3 Å for Al", "hse06_gap_eV": 3.73, "r2scan_rvv10_gap_without_spin_orbit_coupling_eV": 2.87, "spin_orbit_coupling_included": true, "bare_ionisation_energy_eV": 6.68, "bare_electron_affinity_eV": 2.95}, "film": {"formula": "Cu2ZnSnS4", "space_group": "I-4", "lattice_lengths_A": [5.396, 5.396, 10.769], "face": "(100)", "cells_in_the_ending": 1, "outer_planes_before_relaxing": "S₂, Cu₂ZnSn at 1.4 Å, S₄ at 2.8 Å (the cut goes through a plane of S₄, and leaves it partly filled, with S₂)", "on_the_relaxed_bare_face": "each element's outermost atom lies at a depth of 0.0 Å for S, 1.2 Å for Sn, 1.4 Å for Zn and 1.6 Å for Cu", "note": "The lattice lengths are the unstrained crystal's, and the bare levels the strained film's.", "hse06_gap_eV": 1.33, "r2scan_rvv10_gap_without_spin_orbit_coupling_eV": 0.49, "spin_orbit_coupling_included": true, "bare_ionisation_energy_eV": 5.64, "bare_electron_affinity_eV": 4.31}, "fit": "1 cell of Cu₂ZnSnS₄(100) on 1 of AlGa₃N₄(010), with [010] along [001], in 56.3 Å² and 168 atoms; the film is strained by +1.5% and −4.6% in the plane and +2.2% along its normal", "values": {"valence_offset_eV": 1.74, "conduction_offset_eV": -0.66, "work_of_separation_J_per_m2": 1.02, "shortest_distance_across_A": 1.79, "interface_dipole_eV": 0.69, "alignment": "straddling (type I), with the lower conduction edge in Cu₂ZnSnS₄ and the higher valence edge in Cu₂ZnSnS₄"}, "standard_errors": {}, "definitions": {"valence_offset_eV": "The film's valence edge less the substrate's.", "conduction_offset_eV": "The film's conduction edge less the substrate's.", "work_of_separation_J_per_m2": "The energy to part the interface into two relaxed slabs, with the film still strained.", "shortest_distance_across_A": "The shortest distance between an atom of the substrate and one of the film.", "interface_dipole_eV": "How far joining raises the film's levels against the substrate's, from where a common vacuum level puts them."}, "search": ["the learned potential PET-MAD, with D3's dispersion, relaxed 64 placings of 2 pairs of endings, and has a work of separation of 1.09 J/m² for this one", "AlGa₃N₄ ends, before relaxing and in one cell of its face, in AlGa₃N₄, AlGa₃N₄ at 1.6 Å", "Cu₂ZnSnS₄ ends, before relaxing and in one cell of its face, in S₂, Cu₂ZnSn at 1.4 Å, S₄ at 2.8 Å (the cut goes through a plane of S₄, and leaves it partly filled, with S₂)", "AlGa₃N₄'s indices are on its ordered cell's axes, and its (010) is the (11-20) face of its parent wurtzite"], "other_endings": ["in the same DFT with Cu₂ZnSnS₄ ending in another arrangement of the same planes, which ranks 0.21 J/m² behind: valence offset +1.24 eV, conduction offset −1.17 eV, dipole +1.12 eV and work of separation 0.79 J/m², with a bare ionisation energy of 6.57 eV for Cu₂ZnSnS₄ and Cu–N nearest across (its joined cell's furthest atom, of Cu, moved 1.66 Å; less sure, for a rearranged joined cell)"], "bonding": "shortest distance across 1.79 Å (S–N, the film's atom first); contacts within 1.17 times their covalent radii and 0.7 Å of both atoms' shortest: S–N 1.8 per nm² at 1.79 Å, Cu–N 3.6 per nm² at 1.97–2.02 Å, Sn–N 1.8 per nm² at 2.22 Å, S–Ga 5.3 per nm² at 2.27–2.48 Å, Cu–Al 1.8 per nm² at 2.44 Å", "structure": {"cell_A": [[5.475, 0.0, 0.0], [0.001, 10.274, 0.0], [0.0, 0.0, 56.0]], "symbols": "Ga Ga Ga Al N N N N Ga Ga Ga Al N N N N Ga Ga Ga Al N N N N Ga Ga Ga Al N N N N Ga Ga Ga Al N N N N Ga Ga Ga Al N N N N Ga Ga Ga Al N N N N Ga Ga Ga Al N N N N Ga Ga Ga Al N N N N Ga Ga Ga Al N N N N Ga Ga Ga Al N N N N Ga Ga Ga Al N N N N S S Cu Cu Zn Sn S S S S Cu Cu Zn Sn S S S S Cu Cu Zn Sn S S S S Cu Cu Zn Sn S S S S Cu Cu Zn Sn S S S S Cu Cu Zn Sn S S S S Cu Cu Zn Sn S S S S Cu Cu Zn Sn S S S S Cu Cu Zn Sn S S", "substrate_atoms": 96, "positions_from_the_learned_potential_A": [[2.54, 5.03, 6.76], [1.08, 2.45, 6.78], [2.56, 10.17, 6.76], [1.09, 7.61, 6.8], [2.76, 3.22, 6.62], [0.88, 0.65, 6.51], [2.71, 8.36, 6.57], [0.9, 5.85, 6.56], [5.45, 0.0, 8.08], [3.67, 7.72, 8.09], [5.46, 5.15, 8.08], [3.66, 2.59, 8.11], [0.04, 8.32, 8.15], [3.65, 5.78, 8.12], [5.44, 3.2, 8.13], [3.65, 0.69, 8.12], [2.73, 5.14, 9.73], [0.92, 2.58, 9.74], [2.74, 0.01, 9.74], [0.92, 7.72, 9.74], [2.78, 3.17, 9.72], [0.9, 0.63, 9.7], [2.71, 8.34, 9.71], [0.91, 5.81, 9.71], [5.48, 10.27, 11.3], [3.65, 7.72, 11.3], [0.01, 5.16, 11.3], [3.65, 2.59, 11.3], [0.04, 8.31, 11.3], [3.65, 5.77, 11.3], [5.44, 3.21, 11.3], [3.66, 0.69, 11.3], [2.74, 5.14, 12.88], [0.91, 2.58, 12.88], [2.75, 0.02, 12.88], [0.92, 7.72, 12.88], [2.78, 3.17, 12.88], [0.91, 0.64, 12.88], [2.7, 8.34, 12.88], [0.92, 5.83, 12.88], [5.48, 10.27, 14.46], [3.65, 7.72, 14.46], [0.01, 5.16, 14.46], [3.65, 2.59, 14.46], [0.04, 8.31, 14.46], [3.65, 5.77, 14.46], [5.44, 3.21, 14.46], [3.66, 0.69, 14.46], [2.74, 5.14, 16.04], [0.91, 2.58, 16.04], [2.75, 0.02, 16.04], [0.92, 7.72, 16.04], [2.78, 3.17, 16.04], [0.91, 0.64, 16.04], [2.7, 8.34, 16.04], [0.92, 5.83, 16.04], [5.48, 10.27, 17.62], [3.65, 7.72, 17.62], [0.01, 5.16, 17.62], [3.65, 2.59, 17.62], [0.04, 8.31, 17.62], [3.65, 5.77, 17.62], [5.44, 3.21, 17.62], [3.66, 0.69, 17.62], [2.73, 5.14, 19.19], [0.93, 2.58, 19.19], [2.77, 0.02, 19.2], [0.91, 7.73, 19.17], [2.79, 3.18, 19.21], [0.94, 0.64, 19.21], [2.69, 8.34, 19.19], [0.91, 5.83, 19.19], [0.04, 0.03, 20.79], [3.62, 7.72, 20.75], [5.45, 5.12, 20.71], [3.68, 2.58, 20.76], [5.47, 8.34, 20.73], [3.63, 5.77, 20.8], [5.47, 3.17, 20.81], [3.7, 0.69, 20.78], [2.67, 5.15, 22.36], [0.97, 2.59, 22.42], [2.85, 0.03, 22.39], [0.85, 7.69, 22.23], [2.83, 3.19, 22.38], [1.02, 0.63, 22.42], [2.61, 8.36, 22.3], [0.87, 5.82, 22.26], [0.21, 10.1, 23.98], [3.35, 7.77, 23.95], [5.33, 5.22, 23.78], [3.9, 2.55, 23.77], [5.28, 8.15, 23.8], [3.49, 5.83, 23.99], [0.05, 3.35, 23.98], [3.99, 0.74, 23.86], [2.86, 7.37, 49.37], [4.4, 8.84, 49.49], [0.47, 3.52, 47.51], [3.99, 10.22, 47.84], [0.79, 8.14, 48.08], [4.12, 5.38, 48.23], [4.78, 1.79, 46.85], [2.15, 9.51, 46.77], [2.23, 4.52, 46.75], [5.0, 6.97, 46.54], [3.52, 8.27, 45.42], [0.86, 5.65, 45.29], [3.47, 3.14, 45.39], [0.78, 0.55, 45.31], [2.16, 7.03, 44.02], [4.98, 4.31, 44.02], [4.81, 9.48, 43.92], [2.22, 1.89, 43.89], [0.81, 3.11, 42.59], [3.54, 0.54, 42.59], [0.8, 8.25, 42.59], [3.54, 5.68, 42.59], [4.87, 1.88, 41.28], [2.25, 9.48, 41.25], [2.1, 4.34, 41.17], [4.95, 7.01, 41.14], [3.54, 8.24, 39.83], [0.8, 5.68, 39.83], [3.54, 3.11, 39.83], [0.8, 0.54, 39.83], [2.13, 7.01, 38.53], [4.99, 4.34, 38.5], [4.84, 9.48, 38.41], [2.22, 1.88, 38.38], [0.81, 3.11, 37.07], [3.54, 0.54, 37.08], [0.8, 8.25, 37.07], [3.54, 5.68, 37.08], [4.87, 1.88, 35.77], [2.25, 9.48, 35.74], [2.1, 4.34, 35.65], [4.95, 7.01, 35.62], [3.54, 8.24, 34.32], [0.8, 5.68, 34.32], [3.54, 3.11, 34.32], [0.8, 0.54, 34.32], [2.13, 7.01, 33.01], [4.99, 4.34, 32.98], [4.84, 9.48, 32.89], [2.22, 1.88, 32.86], [0.81, 3.11, 31.56], [3.54, 0.54, 31.56], [0.8, 8.25, 31.56], [3.54, 5.68, 31.56], [4.84, 1.92, 30.25], [2.24, 9.51, 30.22], [2.12, 4.3, 30.15], [5.01, 6.97, 30.14], [3.63, 8.29, 28.9], [0.71, 5.59, 28.74], [3.66, 3.24, 28.74], [0.82, 0.64, 28.8], [2.41, 6.74, 27.74], [4.95, 4.38, 27.24], [4.76, 9.64, 27.46], [2.18, 2.06, 27.29], [0.98, 3.23, 25.73], [3.1, 1.07, 25.56], [0.91, 8.18, 26.96], [2.84, 5.02, 25.91], [2.14, 9.36, 25.37], [0.53, 7.05, 24.98]], "relaxed_positions_A": [[2.54, 5.03, 6.76], [1.08, 2.45, 6.78], [2.56, 10.17, 6.76], [1.09, 7.61, 6.8], [2.76, 3.22, 6.62], [0.88, 0.65, 6.51], [2.71, 8.36, 6.57], [0.9, 5.85, 6.56], [5.45, 0.0, 8.08], [3.67, 7.72, 8.09], [5.46, 5.15, 8.08], [3.66, 2.59, 8.11], [0.04, 8.32, 8.15], [3.65, 5.78, 8.12], [5.44, 3.2, 8.13], [3.65, 0.69, 8.12], [2.73, 5.14, 9.73], [0.92, 2.58, 9.74], [2.74, 0.01, 9.74], [0.92, 7.72, 9.74], [2.78, 3.17, 9.72], [0.9, 0.63, 9.7], [2.71, 8.34, 9.71], [0.91, 5.81, 9.71], [5.48, 10.27, 11.3], [3.65, 7.72, 11.3], [0.01, 5.16, 11.3], [3.65, 2.59, 11.3], [0.04, 8.31, 11.3], [3.65, 5.77, 11.3], [5.44, 3.21, 11.3], [3.66, 0.69, 11.3], [2.74, 5.14, 12.88], [0.91, 2.58, 12.88], [2.75, 0.02, 12.88], [0.92, 7.72, 12.88], [2.78, 3.17, 12.88], [0.91, 0.64, 12.88], [2.7, 8.34, 12.88], [0.92, 5.83, 12.88], [5.48, 10.27, 14.46], [3.65, 7.72, 14.46], [0.01, 5.16, 14.46], [3.65, 2.59, 14.46], [0.04, 8.31, 14.46], [3.65, 5.77, 14.46], [5.44, 3.21, 14.46], [3.66, 0.69, 14.46], [2.74, 5.14, 16.04], [0.91, 2.58, 16.04], [2.75, 0.02, 16.04], [0.92, 7.72, 16.04], [2.78, 3.17, 16.04], [0.91, 0.64, 16.04], [2.7, 8.34, 16.04], [0.92, 5.83, 16.04], [5.48, 10.27, 17.62], [3.65, 7.72, 17.62], [0.01, 5.16, 17.62], [3.65, 2.59, 17.62], [0.04, 8.31, 17.62], [3.65, 5.77, 17.62], [5.44, 3.21, 17.62], [3.66, 0.69, 17.62], [2.72, 5.14, 19.2], [0.92, 2.57, 19.2], [2.77, 0.02, 19.21], [0.9, 7.73, 19.18], [2.79, 3.18, 19.2], [0.93, 0.64, 19.2], [2.69, 8.34, 19.18], [0.91, 5.83, 19.18], [0.05, 0.03, 20.81], [3.62, 7.72, 20.77], [5.45, 5.12, 20.73], [3.68, 2.59, 20.78], [5.46, 8.35, 20.72], [3.62, 5.77, 20.79], [5.47, 3.18, 20.8], [3.7, 0.69, 20.78], [2.66, 5.15, 22.38], [0.96, 2.59, 22.44], [2.86, 0.05, 22.41], [0.85, 7.7, 22.24], [2.82, 3.2, 22.37], [1.02, 0.64, 22.41], [2.61, 8.37, 22.29], [0.87, 5.83, 22.25], [0.22, 10.11, 24.01], [3.35, 7.78, 23.96], [5.33, 5.24, 23.81], [3.86, 2.59, 23.83], [5.28, 8.17, 23.8], [3.49, 5.84, 23.99], [0.04, 3.37, 23.97], [4.0, 0.77, 23.85], [2.9, 7.37, 49.42], [4.44, 8.84, 49.53], [0.51, 3.52, 47.56], [4.03, 10.22, 47.88], [0.84, 8.13, 48.13], [4.16, 5.38, 48.28], [4.82, 1.78, 46.89], [2.19, 9.5, 46.82], [2.28, 4.51, 46.8], [5.05, 6.96, 46.59], [3.57, 8.27, 45.46], [0.91, 5.65, 45.33], [3.51, 3.13, 45.43], [0.82, 0.55, 45.35], [2.2, 7.03, 44.07], [5.02, 4.3, 44.06], [4.85, 9.48, 43.96], [2.26, 1.89, 43.93], [0.85, 3.1, 42.64], [3.58, 0.54, 42.64], [0.85, 8.24, 42.64], [3.59, 5.67, 42.64], [4.91, 1.87, 41.33], [2.3, 9.47, 41.3], [2.14, 4.34, 41.21], [5.0, 7.01, 41.18], [3.59, 8.24, 39.88], [0.85, 5.68, 39.88], [3.58, 3.11, 39.88], [0.85, 0.53, 39.88], [2.17, 7.01, 38.57], [5.03, 4.34, 38.54], [4.88, 9.48, 38.46], [2.26, 1.87, 38.42], [0.85, 3.1, 37.12], [3.58, 0.54, 37.12], [0.85, 8.24, 37.12], [3.59, 5.67, 37.12], [4.91, 1.87, 35.81], [2.3, 9.47, 35.78], [2.14, 4.34, 35.7], [5.0, 7.01, 35.67], [3.59, 8.24, 34.36], [0.85, 5.68, 34.36], [3.58, 3.11, 34.36], [0.85, 0.53, 34.37], [2.17, 7.01, 33.06], [5.03, 4.34, 33.03], [4.88, 9.48, 32.94], [2.26, 1.87, 32.91], [0.85, 3.1, 31.61], [3.58, 0.54, 31.61], [0.85, 8.24, 31.6], [3.59, 5.67, 31.61], [4.89, 1.92, 30.3], [2.28, 9.5, 30.27], [2.16, 4.3, 30.18], [5.05, 6.97, 30.18], [3.67, 8.29, 28.95], [0.77, 5.6, 28.8], [3.71, 3.23, 28.77], [0.86, 0.62, 28.86], [2.45, 6.77, 27.74], [5.0, 4.4, 27.27], [4.78, 9.64, 27.5], [2.2, 2.04, 27.34], [1.0, 3.23, 25.74], [3.12, 1.07, 25.59], [0.92, 8.17, 26.99], [2.87, 5.0, 25.95], [2.12, 9.4, 25.37], [0.53, 7.05, 24.99]], "largest_force_eV_per_A": 0.045}, "notes_on_the_results": {"known_limit": "Our DFT code often warns that a k-mesh, which is shifted off Γ, lacks the crystal's symmetry. For 107 bulk crystals with that warning, the HSE06 gaps were within 0.1 eV of VASP's. Its effect on the slabs is untested. ", "warnings": ["Cu₂ZnSnS₄'s bare levels, and so the dipole, are those of its partly filled plane, and may be far from a real surface's. So may the line-up, where the crystals hardly bond.", "The crystals have begun to react or mix, and the values include that. These atoms have lost at least half of their shortest bonds to their own crystal, and are bonded to the other: 1 S of Cu₂ZnSnS₄ (from Sn to N)."]}, "run_times": ["structure search with the learned potential PET-MAD and D3 (168 atoms): 346 s on 16 vCPUs (Intel Xeon).", "r²SCAN+rVV10 potentials and edges of a bulk crystal in our DFT code, 2 runs (8 atoms): 8 to 14 s each on 16 vCPUs (AMD EPYC, Intel Xeon).", "HSE06 band edges of a bulk crystal in our DFT code, 2 runs (8 atoms): 14 to 19 s each on 16 vCPUs (AMD EPYC, Intel Xeon).", "r²SCAN+rVV10 relaxation of a slab in our DFT code, 5 runs (72 to 168 atoms): 97 to 1,956 s each on 16 vCPUs (AMD EPYC, Intel Xeon).", "r²SCAN+rVV10 single point of a slab in our DFT code, 5 runs (72 to 168 atoms): 28 to 364 s each on 16 vCPUs (AMD EPYC, Intel Xeon)."]}